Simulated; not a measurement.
{"formula": "AcPtAl2Ge", "space_group": "I4mm", "property": "plasma frequency and Fermi velocity", "method": {"name": "r²SCAN", "program": "The DFT code and BoltzTraP2 26.3.1", "known_error": "In our tests on 28 metals, its plasma frequencies missed the measured ones by 13% in the median and were mostly too high, most of all in the magnets Fe and FeSn, at 1.7 and 2.6 times the measured."}, "notes": ["BoltzTraP2 interpolated the bands from 180 irreducible k-points. The sums over the Fermi surface are at 300 K, without spin–orbit coupling. The plasma frequency is Drude's, unscreened. All electrons are taken to have one mean free path λ, which isn't calculated. Correlations that make electrons heavier are left out."], "structure": {"cell": {"a": 4.386, "c": 10.912}, "sites": [["Ac", "2a", 0, 0, 0], ["Pt", "2a", 0, 0, 0.349], ["Al", "4b", 0, 0.5, 0.2427], ["Ge", "2a", 0, 0, 0.5849]], "relaxed_in": "r²SCAN", "starting_structure": "a guess, made by putting other elements into another crystal's structure, and relaxing or resizing it with learned potentials"}, "values": {"plasma_frequency_eV": 3.79, "rms_fermi_velocity_1e5_m_per_s": 6.68, "resistivity_times_mean_free_path_1e-16_ohm_m2": 23.7, "lowest_plasma_frequency_eV": 3.4, "highest_plasma_frequency_eV": 3.97, "resistivity_times_mean_free_path_along_best_axis_1e-16_ohm_m2": 22.9, "resistivity_times_mean_free_path_along_worst_axis_1e-16_ohm_m2": 25.5}, "ground_state": {"method": "r²SCAN", "program": "dft", "energy_above_hull_meV_per_atom": 0, "magnetic_order": "none"}, "notes_on_the_results": {"notes": ["The plasma frequency is 3.97 eV in the ab plane and 3.40 along c, with a root mean square of 3.79. On their own k-mesh, these sums have 0.26 states per eV and atom at the Fermi level.", "The resistivity times λ is 22.9 × 10⁻¹⁶ Ω m² in the ab plane and 25.5 along c, with a harmonic mean of 23.7."]}, "run_times": {"this_property": ["r²SCAN single point with band energies, 3 runs (5 atoms, 512 k-points): from 30 s (bands at 89 k-points) to 54 s (bands at 320 k-points) on 4 vCPUs (Intel Xeon), summing to 2.0 min.", "BoltzTraP2, band interpolation and Boltzmann transport, 2 runs (5 atoms, 4 bands): 10 s (89 irreducible k-points) and 10 s (180 irreducible k-points) on 4 vCPUs (Intel Xeon).", "Together these used 9.5 vCPU-minutes."]}}